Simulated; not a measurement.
{"formula": "GdTcSi", "space_group": "P4/nmm", "property": "Bader charges", "method": {"name": "r²SCAN, with Bader's analysis of the density", "program": "our DFT code", "known_error": "In our tests on over 100 crystals, our DFT code's and VASP's mean charges of an element differed by 0.01 e in the median, and by about 0.3 e at most, in perchlorates, where our DFT code's match a calculation with all the electrons."}, "notes": ["A Bader charge is not an oxidation state: in a salt it's usually smaller, and in an alloy it also counts how the atoms share the space.", "Our own script averages the atoms' charges, and gives any maximum of the density on a bond between two like atoms of a non-metal or metalloid to those atoms.", "Electrons between the atoms, as in an electride, count as an atom's unless the density has a maximum there.", "The remaining notes are on the crystal's structure and ground state.", "r²SCAN can choose the wrong magnetic order in a metal."], "structure": {"origin_choice": 2, "cell": {"a": 4.358, "c": 6.37}, "sites": [["Gd", "2c", 0.25, 0.25, 0.3122], ["Tc", "2a", 0.75, 0.25, 0], ["Si", "2c", 0.25, 0.25, 0.8207]], "relaxed_in": "r²SCAN", "starting_structure": "a guess, made by putting other elements into another crystal's structure, and relaxing or resizing it with learned potentials"}, "values": {"mean_charges_e": {"Gd": 1.39, "Tc": -0.77, "Si": -0.62}, "mean_basin_volumes_Å3": {"Gd": 20.1, "Tc": 19.1, "Si": 21.4}}, "ground_state": {"method": "r²SCAN", "program": "our DFT code", "energy_above_hull_meV_per_atom": 39, "magnetic_order": "antiferromagnetic"}, "run_times": {"this_property": ["Our DFT code, r²SCAN single point with Bader charges (12 atoms, 384 k-points, spin-polarised): 26 s on 16 vCPUs (Intel Xeon)."]}}